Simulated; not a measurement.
{"formula": "Zr2Ti3Al", "space_group": "P-62c", "property": "magnetic ground state among collinear orders", "method": {"name": "r²SCAN", "program": "dft", "known_error": "On metals with no moment on V to Ni or in an f shell in our tests, it told rightly whether a magnet has a net moment or is an antiferromagnet in 4 of 7, gave moments to 7 of 18 that have no magnetic order, and made weak magnets' moments several times too large. Its competing phases and elements may have used any of our builds. Put on one zero, their energies agreed within 0.13 meV per atom in nine of ten, but about one magnetic run in fifty ended in another state."}, "structure": {"cell": {"a": 5.307, "c": 9.366}, "sites": [["Zr", "4f", "1/3", "2/3", 0.0294], ["Ti", "6h", 0.3385, 0.0803, 0.25], ["Al", "2a", 0, 0, 0]], "relaxed_in": "r²SCAN", "starting_structure": "a guess, made by putting other elements into another crystal's structure, and relaxing or resizing it with learned potentials"}, "values": {"magnetic_order": "none", "kind_of_order_is_decided_in_this_method": true, "net_moment_μB_per_formula_unit": 0.0}, "ground_state": {"method": "r²SCAN", "program": "dft", "energy_above_hull_meV_per_atom": 27}, "notes_on_the_results": {"notes": ["No lower state came from starting with parallel or opposed spins."]}}